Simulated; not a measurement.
{"formula": "MnNi9In2", "space_group": "P4/mmm", "property": "orbital make-up of the electronic states", "method": {"name": "r²SCAN, with Löwdin's projections of the states", "program": "our DFT code", "known_error": "In our tests on 61 crystals, our DFT code and VASP agreed within 0.05 eV on a centre and 1 point on a share nine times in ten, but another choice of orbitals often changes a share by 10 to 60% of itself, and typically moves a centre by 0.1 eV, or by 0.3 for an early metal's d and 0.7 for a metal's p."}, "notes": ["Our DFT code projects the states on free atoms' orbitals, made orthogonal by Löwdin's method, and our own script averages over energy, so counts and shares are approximate.", "A shell's centre is the mean energy of the middle 80% of its filled states, over all its element's atoms, and its marks are the means around their 10% and 90% points. Its count includes its share of the bonds, so a formally empty shell has one too.", "Energies are from the Fermi level, and states are counted down to −12 eV, or −17 for In 5s and In 5p. A shell may have gaps between its marks, so its centre is a mean and needn't be a level. Weight in a distant band can pull a mark far out, and the centre too.", "Densities of states are of both spins, and are converged to about 5%, except beside narrow peaks and in dips. Those at the Fermi level are averaged over about 0.1 eV, so beside a steep edge they take in its tail.", "The rest of the states lies in shells that aren't named, such as most elements' outer s, or in no orbital, as between the atoms. Most metals' empty p shells aren't projected on, so their neighbours' counts and shares take in part of that weight.", "These states are calculated without spin–orbit coupling, which would split In 5p.", "The remaining notes are on the crystal's structure and ground state.", "r²SCAN can give a metal moments that are too large, or that the real one lacks, and can choose the wrong order."], "values": {"filled_shells": {"Mn 3d": {"electrons_per_atom": 5.7, "centre_eV": -2.58, "lower_mark_eV": -4.4, "upper_mark_eV": -0.7}, "Ni 3d": {"electrons_per_atom": 8.9, "centre_eV": -1.89, "lower_mark_eV": -3.6, "upper_mark_eV": -0.7}, "In 5s": {"electrons_per_atom": 1.3, "centre_eV": -6.76, "lower_mark_eV": -9.2, "upper_mark_eV": -2.2}, "In 5p": {"electrons_per_atom": 2.5, "centre_eV": -4.07, "lower_mark_eV": -7.2, "upper_mark_eV": -1.5}}, "states_at_the_fermi_level_per_eV_per_atom": 0.64, "mean_states_per_eV_per_atom_in_ranges_from_the_fermi_level": {"−1.5 to 0 eV": 2.07, "−0.3 to 0 eV": 0.64, "0 to 0.3 eV": 0.69, "0 to 1.5 eV": 0.47}, "shares_at_the_fermi_level_percent": {"Ni 3d": 75, "In 5p": 5, "Mn 3d": 5, "In 5s": 3, "the rest": 12}, "states_at_the_fermi_level_per_eV_per_atom_of_its_element": {"Mn 3d": 0.36, "Ni 3d": 0.64, "In 5s": 0.12, "In 5p": 0.18}}, "structure": {"cell": {"a": 3.659, "c": 10.89}, "sites": [["Mn", "1a", 0, 0, 0], ["Ni", "1c", 0.5, 0.5, 0], ["Ni", "2e", 0, 0.5, 0.5], ["Ni", "2h", 0.5, 0.5, 0.3294], ["Ni", "4i", 0, 0.5, 0.1554], ["In", "2g", 0, 0, 0.3281]], "relaxed_in": "r²SCAN", "starting_structure": "a guess, made by putting other elements into a known structure and scaling its cell"}, "ground_state": {"method": "r²SCAN", "program": "our DFT code", "energy_above_hull_meV_per_atom": 57, "magnetic_order": "ferromagnetic"}, "notes_on_the_results": {"notes": ["Within 1.5 eV of the Fermi level the density of states, per eV and atom and averaged over about 0.1 eV, is highest (3.17) at −0.90 eV. Within 1.5 eV of the Fermi level it is lowest (0.26) at +0.75 eV."]}, "run_times": {"this_property": ["Our DFT code, r²SCAN single point with density of states (12 atoms, 400 k-points, 1,944-point k-mesh for the density of states, spin-polarised): 55 s on 16 vCPUs (AMD EPYC)."]}}